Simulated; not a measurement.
{"series": "The (111) films of Al3Sc (L12), with Cl on the upper face", "what_changes": "the thickness", "about": "These values are gathered from the members' own records, and the series may have further members that aren't given here. A pair of members is compared in the methods that have both. The methods disagree on it if two put it in opposite orders, each by more than any stated margin, and it's otherwise too close to tell if one is within that margin. Signs are counted likewise. A percentage is null where the mean size is within the margin. Agreement between methods doesn't show that they're right.", "quantities": [{"quantity": "the ballistic conductance per area along [10-1], in 1/(fΩ m²)", "methods_and_checks": [{"for": ["0.71 nm, of Al9Sc3Cl"], "about": "Plane-wave DFT in VASP, for perfect, free-standing cuts through the crystal, relaxed in r²SCAN, and scaled to each other method's lattice. The cover has one atom in each repeat of the bare film, or 3.5 per nm². It's perfectly ordered, so it changes the bands but scatters nothing. Its atoms lie 5.8 Å apart, in rows that are 5.0 Å apart and run at 60° to [10-1] and 30° to [1-21]. Sizes are nominal. The ballistic conductance counts the open channels at 300 K, and isn't a resistivity. It hasn't been checked against measurements."}, {"for": ["1.18 nm, of Al15Sc5Cl"], "about": "Plane-wave DFT in VASP, for perfect, free-standing cuts through the crystal, relaxed in r²SCAN, and scaled to each other method's lattice. The cover has one atom in each repeat of the bare film, or 3.5 per nm². It's perfectly ordered, so it changes the bands but scatters nothing. Its atoms lie 5.8 Å apart, in rows that are 5.0 Å apart and run at 0° to [10-1] and 90° to [1-21]. Sizes are nominal. The ballistic conductance counts the open channels at 300 K, and isn't a resistivity. It hasn't been checked against measurements."}], "members": [{"member": "0.71 nm, of Al9Sc3Cl", "note": "Of the bare film. In r²SCAN, PBEsol and RPBE the conductance changes by over half within 0.1 eV of the chemical potential, so a small error in the levels would move it much.", "r²SCAN": 0.284, "PBEsol": 0.292, "RPBE": 0.288}, {"member": "1.18 nm, of Al15Sc5Cl", "r²SCAN": 0.282, "PBEsol": 0.294, "RPBE": 0.278}], "agreement": {"margin": 0.02, "all methods": {"on_each_member's_sign": {"agree": 2, "disagree": 0}, "on_each_pair's_order": {"agree": 0, "disagree": 0, "too_close_to_tell": 1}}, "PBEsol against r²SCAN": {"on_each_member's_sign": {"agree": 2, "disagree": 0}, "on_each_pair's_order": {"agree": 0, "disagree": 0, "too_close_to_tell": 1}, "mean_difference": 0.01, "mean_absolute_difference_as_percent_of_the_mean_size": 3.5, "mean_absolute_difference_in_changes_between_members_as_percent_of_their_mean_size": null}, "RPBE against r²SCAN": {"on_each_member's_sign": {"agree": 2, "disagree": 0}, "on_each_pair's_order": {"agree": 0, "disagree": 0, "too_close_to_tell": 1}, "mean_difference": 0.0, "mean_absolute_difference_as_percent_of_the_mean_size": 1.4, "mean_absolute_difference_in_changes_between_members_as_percent_of_their_mean_size": null}}}, {"quantity": "the ballistic conductance per area along [1-21], in 1/(fΩ m²)", "methods_and_checks": [{"for": ["0.71 nm, of Al9Sc3Cl"], "about": "Plane-wave DFT in VASP, for perfect, free-standing cuts through the crystal, relaxed in r²SCAN, and scaled to each other method's lattice. The cover has one atom in each repeat of the bare film, or 3.5 per nm². It's perfectly ordered, so it changes the bands but scatters nothing. Its atoms lie 5.8 Å apart, in rows that are 5.0 Å apart and run at 60° to [10-1] and 30° to [1-21]. Sizes are nominal. The ballistic conductance counts the open channels at 300 K, and isn't a resistivity. It hasn't been checked against measurements."}, {"for": ["1.18 nm, of Al15Sc5Cl"], "about": "Plane-wave DFT in VASP, for perfect, free-standing cuts through the crystal, relaxed in r²SCAN, and scaled to each other method's lattice. The cover has one atom in each repeat of the bare film, or 3.5 per nm². It's perfectly ordered, so it changes the bands but scatters nothing. Its atoms lie 5.8 Å apart, in rows that are 5.0 Å apart and run at 0° to [10-1] and 90° to [1-21]. Sizes are nominal. The ballistic conductance counts the open channels at 300 K, and isn't a resistivity. It hasn't been checked against measurements."}], "members": [{"member": "0.71 nm, of Al9Sc3Cl", "note": "Of the bare film. In r²SCAN, PBEsol and RPBE the conductance changes by over half within 0.1 eV of the chemical potential, so a small error in the levels would move it much.", "r²SCAN": 0.304, "PBEsol": 0.31, "RPBE": 0.307}, {"member": "1.18 nm, of Al15Sc5Cl", "r²SCAN": 0.276, "PBEsol": 0.283, "RPBE": 0.268}], "agreement": {"margin": 0.02, "all methods": {"on_each_member's_sign": {"agree": 2, "disagree": 0}, "on_each_pair's_order": {"agree": 1, "disagree": 0}}, "PBEsol against r²SCAN": {"on_each_member's_sign": {"agree": 2, "disagree": 0}, "on_each_pair's_order": {"agree": 1, "disagree": 0}, "mean_difference": 0.0065, "mean_absolute_difference_as_percent_of_the_mean_size": 2.2, "mean_absolute_difference_in_changes_between_members_as_percent_of_their_mean_size": 3.6}, "RPBE against r²SCAN": {"on_each_member's_sign": {"agree": 2, "disagree": 0}, "on_each_pair's_order": {"agree": 1, "disagree": 0}, "mean_difference": -0.0025, "mean_absolute_difference_as_percent_of_the_mean_size": 1.9, "mean_absolute_difference_in_changes_between_members_as_percent_of_their_mean_size": 39.3}}}, {"quantity": "the adsorption energy over half a molecule, in eV", "methods_and_checks": [{"for": ["0.71 nm, of Al9Sc3Cl"], "about": "Plane-wave DFT in VASP, for perfect, free-standing cuts through the crystal, relaxed in r²SCAN, and scaled to each other method's lattice. The cover has one atom in each repeat of the bare film, or 3.5 per nm². It's perfectly ordered, so it changes the bands but scatters nothing. Its atoms lie 5.8 Å apart, in rows that are 5.0 Å apart and run at 60° to [10-1] and 30° to [1-21]. Sizes are nominal. The ballistic conductance counts the open channels at 300 K, and isn't a resistivity. It hasn't been checked against measurements."}, {"for": ["1.18 nm, of Al15Sc5Cl"], "about": "Plane-wave DFT in VASP, for perfect, free-standing cuts through the crystal, relaxed in r²SCAN, and scaled to each other method's lattice. The cover has one atom in each repeat of the bare film, or 3.5 per nm². It's perfectly ordered, so it changes the bands but scatters nothing. Its atoms lie 5.8 Å apart, in rows that are 5.0 Å apart and run at 0° to [10-1] and 90° to [1-21]. Sizes are nominal. The ballistic conductance counts the open channels at 300 K, and isn't a resistivity. It hasn't been checked against measurements."}], "members": [{"member": "0.71 nm, of Al9Sc3Cl", "note": "Of the bare film. In r²SCAN, PBEsol and RPBE the conductance changes by over half within 0.1 eV of the chemical potential, so a small error in the levels would move it much.", "r²SCAN": -2.65, "PBEsol": -2.53, "RPBE": -2.27}, {"member": "1.18 nm, of Al15Sc5Cl", "r²SCAN": -2.57, "PBEsol": -2.45, "RPBE": -2.17}], "agreement": {"margin": 0.03, "all methods": {"on_each_member's_sign": {"agree": 2, "disagree": 0}, "on_each_pair's_order": {"agree": 1, "disagree": 0}}, "PBEsol against r²SCAN": {"on_each_member's_sign": {"agree": 2, "disagree": 0}, "on_each_pair's_order": {"agree": 1, "disagree": 0}, "mean_difference": 0.12, "mean_absolute_difference_as_percent_of_the_mean_size": 4.6, "mean_absolute_difference_in_changes_between_members_as_percent_of_their_mean_size": 0.0}, "RPBE against r²SCAN": {"on_each_member's_sign": {"agree": 2, "disagree": 0}, "on_each_pair's_order": {"agree": 1, "disagree": 0}, "mean_difference": 0.39, "mean_absolute_difference_as_percent_of_the_mean_size": 14.9, "mean_absolute_difference_in_changes_between_members_as_percent_of_their_mean_size": 25.0}}}]}